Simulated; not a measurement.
{"formula": "Eu2SAt2", "space_group": "R-3m", "property": "magnetic ground state among collinear orders", "method": {"name": "r²SCAN+rVV10", "program": "dft", "known_error": "On compounds whose moments are Eu's in our tests, it told rightly whether a magnet has a net moment or is an antiferromagnet in 40 of 65, gave a net moment to 25 of the 51 antiferromagnets, and gave moments to all 6 that have no magnetic order."}, "notes": ["The moments are spins alone, and a site's is that within a sphere whose radius is about 0.4 of its atom's shortest bond.", "The values with spin–orbit coupling rest on a further run, with no atom moved and the spins started along c. All the others leave it out.", "The polarisation is averaged over about 0.1 eV.", "Nearly all the compounds of At from which the hull is built are copies of like elements' compounds, so a missing competing phase is likelier than usual.", "r²SCAN can make the volume of a compound of divalent Eu 5% too small. Spin–orbit coupling, left out unless a result names it, is strong in At. In our r²SCAN tests it raised four astatides' formation energies by 0.2 eV per At atom, lowered KAtF₄'s by as much, and narrowed the astatides' gaps by up to 0.9 eV."], "caution": "Some of these results are doubtful; see the notes after them.", "values": {"magnetic_order": "ferromagnetic", "kind_of_order_is_decided_in_this_method": false, "net_moment_μB_per_formula_unit": 14.0, "magnetisation_T": 0.91, "site_moments_μB": {"Eu": 6.85, "S": -0.07, "At": -0.04}, "spin_polarisation_at_fermi_level_percent": 100, "whole_band_gap_of_the_insulating_spin_eV": 2.58, "with_spin_orbit": {"sizes_of_spin_moments_μB": {"Eu": 6.81}, "net_spin_moment_μB_per_formula_unit": 13.97}, "without_it_on_the_same_k_points": {"sizes_of_spin_moments_μB": {"Eu": 6.85}, "net_spin_moment_μB_per_formula_unit": 14.0}, "list_of_orders": [{"order": "spins opposed in none of the Eu–Eu pairs at 4.07 Å, none at 5.98 Å and all at 7.64 Å", "energy_meV_per_magnetic_atom": 0.0}, {"order": "parallel spins", "energy_meV_per_magnetic_atom": 0}, {"order": "spins opposed in 1/6 of the Eu–Eu pairs at 4.07 Å, half at 5.98 Å and half at 7.64 Å", "energy_meV_per_magnetic_atom": 10.2}, {"order": "spins opposed in all of the Eu–Eu pairs at 4.07 Å, all at 5.98 Å and all at 7.64 Å", "energy_meV_per_magnetic_atom": 17.1}]}, "structure": {"cell": {"a": 4.378, "c": 32.489}, "sites": [["Eu", "6c", 0, 0, 0.3824], ["S", "3a", 0, 0, 0], ["At", "6c", 0, 0, 0.2198]], "relaxed_in": "r²SCAN+rVV10", "starting_structure": "a guess, made by putting other elements into a structure that a learned potential had relaxed, and scaling its cell"}, "ground_state": {"method": "r²SCAN+rVV10", "program": "dft", "energy_above_hull_meV_per_atom": 45}, "notes_on_the_results": {"notes": ["By their coarse meshes of k-points, the list's energies can be several meV off.", "The magnetic order is undecided, since the lowest states are too close to rank with confidence. One of them has opposed spins and no net moment, and the values are for another. The pairs that S bridges at over 140° are Eu–S–Eu at 5.98 Å (180°).", "This is the lowest state found from 14 collinear starts. The list's distances and energies, per Eu, are from rougher runs with fewer k-points, on the structure relaxed from parallel spins. With the full k-points, and relaxed only where that promised a gain, the best other state lies within 0.1 meV per Eu of it. The list leaves out further states, from +17.3 up.", "It is a half-metal, with its gap in the minority spin. r²SCAN puts europium's filled 4f states too high, which often closes a gap, and then makes its magnetic order and spin polarisation unreliable. In that functional the crystal's electrons nearly fill whole bands, so the real one may well be a semiconductor.", "Spin–orbit coupling takes the ground state's density of states at the Fermi level from 0.13 to 1.31 per eV per atom. So large a change may come from a sharp peak, and is then unreliable.", "r²SCAN+rVV10 can choose the wrong magnetic order in a metal."]}}